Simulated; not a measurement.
{"property": "segregation of a dopant, solute or vacancy to a planar fault", "host": "GaP", "host_structure": "zinc-blende", "fault": "coherent twin boundary on (1 1 1)", "guest": "O on a site of P, at a charge of +1", "series": ["Guests on sites of P at the coherent twin boundary on (1 1 1) in zinc-blende GaP"], "definition": "A segregation energy is that of the cell with the guest at a site, less that with it at the reference, 8.3 Å from the fault's middle. A negative one means that the fault binds the guest. The twin is a rotated one, which keeps the crystal's polarity. The cell has a uniform background of opposite charge, and no free carriers. The record is for this charge alone, which needn't be the stable one. The fault is polar: in r²SCAN an electron's potential energy steps by −0.003 eV across it, as the height rises towards the cation face. So a positive guest lies 0.003 eV higher anywhere above the fault, until free carriers screen the step. Its energies are shifted to count from the crystal on the other side, with the repeated cell's own field taken out. Every method takes r²SCAN's step, so they agree more than they otherwise would. ", "method": "r²SCAN in VASP 6.6.1, with plane waves and PAW, in a fixed periodic cell of 288 sites, in which the faults lie 19 Å apart and the guest 13.4 Å from its images. The learned potential PET-MAD, which knows no charge, relaxed 24 starts, with the guest or its neighbours pushed off each site. r²SCAN relaxed every atom, from each ideal site and from a form off it, and from six pushes of the guest or a neighbour, shaken and without symmetry. It took the PAW files P, Ga and O, and our own optimiser moved the atoms. Any Bader charges are critic2's, on VASP's grid, and any moments are within the PAW spheres. The plane waves had a cutoff of 500 eV, with Gaussian smearing of 0.01 eV, and energies are taken to zero width. The k-mesh was 2×2×1, shifted off Γ. Each final structure was run with and without spin, unless it had closed shells and a gap of over 0.4 eV, and the lower state kept. HSE06 and PBEsol repeated the main sites as single points on r²SCAN's structures, at 500 and 500 eV. The structures were scaled by 1.001 for PBEsol, which brings the pure host to that functional's own volume. HSE06 began from r²SCAN's spin, at the one k-point (¼, ¼, ¼) and with a coarser grid for the orbitals, and its energies add r²SCAN's change from those to its own mesh and grid. There is no spin–orbit coupling, and no vibration or temperature. Neighbours are listed out to 2.89 Å, or to 1.22 times the nearest one's distance if that is more. The clean fault's and the perfect crystal's values are from smaller cells, with their own meshes and cutoffs. VASP's warning BRMIX is harmless where it comes from starting a charged cell with neutral atoms' densities.", "known_errors": "No segregation energy has been checked against a measurement. Wider or longer cells moved ten guests' energies by 0.003 eV (3%) on average, and at most by 0.019. A search with about three times the starts, and harder shakes, changed one of 32 cases drawn at random by over 0.01 eV: an interstitial H, by 0.08. None of those guests had a lone pair. Any checks and tests that are quoted were made in another program, our DFT code, on like cells. On 33 cases in semiconductors, the two programs' segregation energies differed on average by 0.005 eV (2%) in r²SCAN and 0.004 (2%) in HSE06, and at most by 0.04 of 1.5 eV.", "segregation_energy_on_the_site_nearest_the_fault's_middle_eV": {"r2SCAN": -0.033, "HSE06": -0.041, "PBEsol": -0.034}, "agreement": "The methods agree on the sign. They span 0.008, or 22% of their mean size.", "sites": [{"height_ang": 1.19, "segregation_energy_eV": {"r2SCAN": -0.033, "HSE06": -0.041, "PBEsol": -0.034}, "r2SCAN": {"without_the_guest": {"stacking": "hexagonal", "neighbours_ang": "3 Ga at 2.368, 1 Ga at 2.378"}, "neighbours_ang": "2 Ga at 2.019, 1 Ga at 2.025", "move_off_the_site_ang": 0.42, "bader_charge_e": -1.2, "gap_on_a_mesh_that_misses_the_band_edges_eV": 1.23}}, {"height_ang": -1.98, "segregation_energy_eV": {"r2SCAN": 0.023, "HSE06": 0.023, "PBEsol": 0.023}, "r2SCAN": {"without_the_guest": {"stacking": "cubic", "neighbours_ang": "4 Ga at 2.368"}, "neighbours_ang": "2 Ga at 2.026, 1 Ga at 2.031", "move_off_the_site_ang": 0.38, "bader_charge_e": -1.2, "gap_on_a_mesh_that_misses_the_band_edges_eV": 1.12}}, {"height_ang": 4.35, "segregation_energy_eV": {"r2SCAN": 0.013}, "r2SCAN": {"without_the_guest": {"stacking": "cubic", "neighbours_ang": "4 Ga at 2.367"}, "neighbours_ang": "3 Ga at 2.028", "move_off_the_site_ang": 0.37, "bader_charge_e": -1.2, "gap_on_a_mesh_that_misses_the_band_edges_eV": 1.21}}, {"height_ang": -5.14, "segregation_energy_eV": {"r2SCAN": 0.001}, "r2SCAN": {"without_the_guest": {"stacking": "cubic", "neighbours_ang": "4 Ga at 2.367"}, "neighbours_ang": "2 Ga at 2.026, 1 Ga at 2.031", "move_off_the_site_ang": 0.38, "bader_charge_e": -1.2, "gap_on_a_mesh_that_misses_the_band_edges_eV": 1.22}}, {"height_ang": 7.5, "segregation_energy_eV": {"r2SCAN": 0.004}, "r2SCAN": {"without_the_guest": {"stacking": "cubic", "neighbours_ang": "4 Ga at 2.367"}, "neighbours_ang": "3 Ga at 2.027", "move_off_the_site_ang": 0.38, "bader_charge_e": -1.2, "gap_on_a_mesh_that_misses_the_band_edges_eV": 1.22}}, {"height_ang": -8.29, "role": "the reference", "stands_at_eV": 0.0, "r2SCAN": {"without_the_guest": {"stacking": "cubic", "neighbours_ang": "4 Ga at 2.367"}, "neighbours_ang": "3 Ga at 2.027", "move_off_the_site_ang": 0.38, "bader_charge_e": -1.2, "gap_on_a_mesh_that_misses_the_band_edges_eV": 1.23}}], "clean_fault_r2SCAN": {"energy_mJ_per_m2": 20.4, "expansion_along_the_normal_ang": 0.013, "volume_for_each_site_ang3": 20.43}, "perfect_crystal_r2SCAN": {"space_group": "F-43m (216)", "unstrained_cell_to_which_the_indices_refer": {"a_ang": 5.466, "b_ang": 5.466, "c_ang": 5.466, "alpha": 90.0, "beta": 90.0, "gamma": 90.0}, "bulk_modulus_at_fixed_shape_and_sites_GPa": 91, "unstrained_gap_on_its_own_denser_mesh_eV": 1.9}, "structures_r2SCAN": {"about": "The atoms are those nearest the guest, in Å from it, with z along the fault's normal.", "cell_ang": [[11.596, -6.695, 0.0], [0.0, 13.39, 0.0], [0.0, 0.0, 37.899]], "at_a_height_of_1.19_ang": ["O 0.000 0.000 0.000", "Ga 0.259 -1.836 0.801", "Ga -1.460 1.142 0.801", "Ga 0.239 0.139 -2.006", "Ga 2.618 1.512 1.055", "P -1.606 -3.124 0.119", "P -3.509 0.173 0.119", "P 0.323 -2.030 -2.972", "P -1.597 1.295 -2.973", "P 0.350 -1.956 3.196", "P -1.519 1.281 3.195", "P 2.228 -3.046 0.126", "P -1.524 3.453 0.126", "P 2.190 1.265 -2.906", "Ga -3.540 -2.043 0.931", "Ga -1.620 -3.169 -2.253", "Ga -3.555 0.183 -2.253", "P 2.292 1.323 3.327", "P 4.251 0.172 0.127", "P 2.274 3.596 0.126"], "at_the_reference": ["O 0.000 0.000 0.000", "Ga 1.484 -1.129 0.793", "Ga -0.236 1.851 0.794", "Ga -0.221 -0.128 -2.012", "Ga -2.562 -1.479 1.039", "P 3.532 -0.160 0.103", "P 1.628 3.139 0.104", "P 1.642 0.948 -2.996", "P 1.552 -1.263 3.186", "P -0.318 1.976 3.186", "P -0.294 -2.343 -2.934", "P -2.176 0.916 -2.934", "P 1.565 -3.437 0.115", "P -2.194 3.074 0.115", "Ga 3.565 2.058 0.910", "P -2.256 -1.303 3.315", "P -2.244 -3.569 0.110", "P -4.213 -0.159 0.110", "Ga 1.647 3.189 -2.257", "Ga 3.585 -0.168 -2.257"]}, "run_times": ["r²SCAN relaxation of the perfect crystal, in VASP (2 atoms): 101 s on 16 vCPUs (AMD EPYC).", "r²SCAN relaxation of a fault, with single points of it and of the perfect crystal, in VASP, 2 runs (24 to 44 atoms): 534 to 1,458 s each on 32 vCPUs (AMD EPYC).", "a search of a guest's sites and forms on the learned potential PET-MAD (288 atoms): 89 s on 16 vCPUs (Intel Xeon).", "r²SCAN runs of the wide cell without a guest, in VASP, 2 runs (288 atoms): 1,763 to 5,786 s each on 32 vCPUs (AMD EPYC).", "r²SCAN relaxation and single point of a guest at one site, in VASP, 48 runs (288 atoms): 12,263 to 47,503 s each on 32 vCPUs (AMD EPYC, Intel Xeon).", "HSE06 single points on r²SCAN's structures, in VASP, 3 runs (288 atoms): 13,573 to 17,704 s each on 32 vCPUs (AMD EPYC).", "PBEsol search for the perfect crystal's volume, in VASP (2 atoms): 11 s on 16 vCPUs (AMD EPYC).", "PBEsol single points on r²SCAN's structures, in VASP, 3 runs (288 atoms): 1,363 to 1,721 s each on 32 vCPUs (AMD EPYC)."]}